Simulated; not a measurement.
{"film": "amorphous InGaZnO₄ of low density (4.75 g/cm³)", "defect": "one added O", "series": "Added O atoms in amorphous InGaZnO₄ of low density (4.75 g/cm³), from site to site", "method": "Plane-wave PAW DFT in our DFT code, at the one k-point (¼, ¼, ¼) and at the film's own fixed lattice. r²SCAN found the structures, with the middle of a smooth cutoff at 330 eV in the searches and then at 540 eV. HSE06, DD-PBE0 and HISS are single points at those structures, at 510 eV. DD-PBE0 has 1/ε∞ = 0.337 of exact exchange, by the film's calculated ε∞, and HISS is a double range-separated hybrid. An even number of electrons was relaxed without spin, and then tested for a lower magnetic state in r²SCAN, but in the hybrids only at a peroxide's saddles with a narrow gap. \"HSE06, relaxed\" is no single point, but has each structure converged again in HSE06. At each charge DFT relaxed starting structures about the site. Where a first round of those gave a form of the wanted sort, with an even number of electrons, a learned potential proposed more. The lowest form of that sort was taken, which needn't be the lowest in the cell. Where hops were searched, it then settled, step by step, into any lower minimum that it reaches with its charge kept, either over less than 0.2 eV or, if that minimum is no hop away, by a way no higher than its lowest hop. The film wasn't annealed about it. At −2 the added O is an oxide ion like the rest, and is taken to be the one that is left over when all O are matched to the perfect film's sites by the least movement. At 0 two O are bonded, as a peroxide. The first starts lay within about 3.5 Å of the chosen O, and were followed wherever they relaxed to. The charge −1, which has one hole within 4.2 Å of the added O, was searched from their forms. A single hole counts as trapped if two atoms have at least 0.45 of its spin in r²SCAN, by Hirshfeld's moments. r²SCAN tends to spread a hole, and to distort the film too little about it. It may find none where a hybrid would, and the hybrids' single points may bind one too weakly. That, or a missed form, would make the correlation energy U too low. So a hole was also relaxed in HSE06 directly, with the metals pushed back from one O near the defect, and the spin set there. It began from r²SCAN's lowest minimum, or from the form with no hole, and r²SCAN's starts may include its result. In \"HSE06, relaxed\", levels and comparisons between sites take the lower of the two forms, unless that hole went over 4.2 Å away. Where it's over 0.1 eV the lower, those comparisons leave out the other methods' values that involve this charge, as a film's means always do. They leave out those values in every method where HSE06's hole didn't stay at the defect, and r²SCAN's lies over 0.2 eV above one that spread or went elsewhere. A hop moves the defect by over 1.5 Å, or changes which anions are bonded to each other. It keeps its charge all the way, and in r²SCAN has a barrier back of at least 0.15 eV. Ways on which the charge leaves for a band weren't aimed at, and don't count. An oxide ion often moves by pushing on the next, so any O within 3 Å of it may make that move. But where the spare's own place moves no more than 1.5 Å, it's called a rearrangement, and isn't ranked among the ion's hops. A peroxide's paths were searched without spin, so a lower one on which its two holes part would be missed. A hop's barrier is r²SCAN's highest saddle over the start, with no zero-point energy or correction for images. Where it has several, those within 0.1 eV of that one were tested too, and some lower ones, as where its prefactor is large. So was every saddle at which a peroxide's bond is over 1.6 Å long, or shared with a third O, as the hybrids raise those. Its rate adds the waiting time over any of them that lengthens the wait by a quarter or more in some method. An untested one may still be the slowest. A rate is along that one way, and counts no time in any minimum but the start. A hop's end may fall further. A single hop may be undone, so these aren't the activation energies of diffusion. Climbing-image nudged elastic bands (NEBs) ran towards the likeliest neighbouring minima. A saddle was sought at each hump, and any that converged was relaxed down both sides, until saddles, or NEBs with no hump, joined the two ends, or a few rounds had run. The lowest hops found are given, with each sort of end in turn. Rates are from harmonic transition-state theory with quantum modes and no thermal expansion, times Skodje and Truhlar's tunnelling factor for a parabolic barrier. A prefactor is one saddle's rate divided by exp(−barrier/kT), so it includes the zero-point energy, which the barrier leaves out. Every method's rate has r²SCAN's prefactor, in which any other mode within 15 cm⁻¹ of zero counts as 15. The modes are the whole cell's, at the lower cutoff. Structures and charges are r²SCAN's. A way that was still unjoined after a few rounds of NEBs was dropped, unless those put it under every joined hop, in which case more were run. In, Ga and Zn count as bonded to O, F or N within 2.65, 2.35 and 2.5 Å, and to Cl within 0.35 more. Two anions are bonded within 2.1 Å, or 2.3 with Cl. A metal's count of O leaves out an added O₂. Its bond to O is broken or made if it passes that length by 0.15 Å on both sides.", "film's_making": "The film is modelled by 8 cubic, periodic and stoichiometric cells of 168 atoms, with no surface and no hydrogen of their own. A learned potential cooled each from a melt, at 10 K/ps from 1,900 to 700 K, in a swollen box that it then released, which left it less dense, with wider voids. r²SCAN relaxed the cells to zero pressure, though a cube keeps a shear stress of about 1 GPa, and aged them: it put a vacancy (neutral, and +2) or a proton at each O, or a hydride beside each metal atom, relaxed, undid that and relaxed again, and kept any form that was over 0.04 eV lower with no O–O or metal–metal bond. A wider search can still find lower ones. A sputtered or ALD film isn't made so, and its structure may differ.", "known_errors": "At 14 sites of seven such defects in two compositions, r²SCAN's search was repeated with about twice the starts and paths. Two, of F and Cl in an O's place, found lower starts and hadn't ended. Of the others' 14 lowest barriers, eight stayed within 0.05 eV, and six fell, by 3 to 23%, so a lower hop is often missed. Converged again in cells four times as large, in r²SCAN at the lower cutoff, 13 barriers moved by 0.06 eV (root mean square; 4% of their mean), and one of them by about 20%. Another, which moves 26 atoms, didn't converge there. At the same structures, 94 r²SCAN barriers, none of them O₂'s, differed in VASP by 0.05 eV (root mean square; 4% of their mean), and the oxide ion's by 9%. Against the RPA at the same structures, 131 barriers of F, Cl, N₂ and the oxide ion differed by 8% in r²SCAN, 4% in HSE06, 5% in DD-PBE0 and 14% in HISS (root mean squares, over their mean of 1.3 eV). But 31 of a peroxide were on average 5% under the RPA's in r²SCAN, and 28% over it in HSE06, 33% in DD-PBE0 and 55% in HISS. These defects' prefactors weren't tested, and nor was the harmonic approximation.", "lab_check": "We know of no measured barrier or rate that is surely this defect's, so these values are unchecked.", "cell": {"atoms": "In24 Ga24 Zn24 O96", "side_Å": 13.91, "film's_density_g/cm³": 4.75}, "site": "cell 2, site 135, an O that was chosen at random, apart from its cell's others", "charges": [{"charge": "−2", "start": {"it_is": "an oxide ion", "its_anions": [{"atom": "O", "its_metals_(and_how_many_O_each_has)": "Ga at 1.86 Å (4 O), In at 2.12 Å (6 O), In at 2.12 Å (6 O)", "Bader_charge_e": -1.31}]}, "other_charges'_lowest_forms,_with_electrons_at_the_conduction_edge": {"0": {"away_Å": 6.0, "over_this_start,_with_that_move_but_no_barrier_eV": {"r²SCAN": 2.28, "HSE06": 2.48, "DD-PBE0": 3.61, "HISS": 2.98, "HSE06, relaxed": 2.52}}, "−1": {"away_Å": 3.0, "over_this_start,_with_that_move_but_no_barrier_eV": {"r²SCAN": 1.38, "HSE06": 1.6, "DD-PBE0": 2.17, "HISS": 1.9, "HSE06, relaxed": 1.62}}}, "search": "43 relaxations at neighbouring places, 32 NEBs and 35 saddles, some of which may be the same", "hops": [{"hop": "the spare oxide ion moves on", "the_spare's_place_moves,_whichever_O_takes_it,_by_Å": 5.87, "saddles_on_the_way": 1, "film's_change": {"furthest_move": "O by 1.54 Å", "move_over_0.5_Å": "6 O and 1 Ga", "bonds_broken": "1 In–O and 1 Ga–O", "bonds_made": "1 Ga–O"}, "saddle": {"its_unstable_mode_moves_most": "Ga", "moving_O's_metals": "Ga at 1.86 Å (4 O), In at 2.19 Å (5 O)", "atoms_within_3.5_Å_of_the_moving_O_xyz": "O 0.00 0.00 0.00; Ga -0.96 -1.37 0.82; In 1.75 -0.98 -0.89; Ga 1.65 0.99 1.58; O 2.31 -0.58 1.13; Zn -1.72 1.73 -1.23; O -1.73 -2.34 -0.58; O 1.88 2.30 0.33; O -2.92 0.31 -0.90; O -1.86 -0.72 2.34; O 0.13 -2.66 1.57; O 1.79 0.45 -2.50; In 1.55 2.29 -1.71; In -2.08 -1.11 -2.25; O -0.36 2.86 -1.89", "imaginary_wavenumber_cm⁻¹": 125}, "end": {"it_is": "an oxide ion", "its_anions": [{"atom": "O", "its_metals_(and_how_many_O_each_has)": "Ga at 1.84 Å (4 O), In at 2.15 Å (5 O), In at 2.18 Å (5 O)", "Bader_charge_e": -1.31}]}, "end_over_the_start_eV": {"r²SCAN": 0.34, "HSE06": 0.32, "DD-PBE0": 0.31, "HISS": 0.29, "HSE06, relaxed": 0.31}, "barrier_eV": {"r²SCAN": 0.94, "HSE06": 0.95, "DD-PBE0": 0.99, "HISS": 0.98, "HSE06, relaxed": 0.95}, "barrier's_range_across_methods": {"eV": 0.04, "percent_of_their_mean": 5}, "zero-point_change_eV": -0.03, "rates": {"100 °C": {"prefactor_THz": 59.0, "log10_of_the_rate_per_second": {"r²SCAN": 1.0, "HSE06": 0.9, "DD-PBE0": 0.4, "HISS": 0.5, "HSE06, relaxed": 1.0}, "range_in_decades": 0.6}, "250 °C": {"prefactor_THz": 58.0, "log10_of_the_rate_per_second": {"r²SCAN": 4.7, "HSE06": 4.6, "DD-PBE0": 4.3, "HISS": 4.3, "HSE06, relaxed": 4.6}, "range_in_decades": 0.4}, "400 °C": {"prefactor_THz": 58.0, "log10_of_the_rate_per_second": {"r²SCAN": 6.7, "HSE06": 6.6, "DD-PBE0": 6.4, "HISS": 6.4, "HSE06, relaxed": 6.7}, "range_in_decades": 0.3}}}, {"hop": "the spare oxide ion moves on", "the_spare's_place_moves,_whichever_O_takes_it,_by_Å": 2.12, "saddles_on_the_way": 2, "film's_change": {"furthest_move": "Zn by 2.16 Å", "move_over_0.5_Å": "1 Zn and 8 O", "bonds_broken": "3 In–O, 2 Ga–O and 2 Zn–O", "bonds_made": "2 In–O, 1 Ga–O and 3 Zn–O"}, "saddle": {"its_unstable_mode_moves_most": "O", "moving_O's_metals": "Ga at 1.83 Å (4 O), Zn at 1.90 Å (4 O), In at 2.36 Å (7 O)", "atoms_within_3.5_Å_of_the_moving_O_xyz": "O 0.00 0.00 0.00; Ga 1.66 0.44 0.63; Zn -1.46 -1.21 -0.07; In 0.40 0.47 -2.28; Ga -0.83 1.42 1.84; O 2.17 1.18 -0.98; O -2.36 0.97 0.77; O -0.99 -1.52 -1.98; O 1.02 1.39 2.08; O -0.70 2.18 -1.65; O 2.69 -0.97 1.16; Ga -1.95 2.46 -0.32; O -0.79 -3.14 0.39; In 0.20 -3.15 -1.49", "imaginary_wavenumber_cm⁻¹": 160}, "end": {"it_is": "an oxide ion", "its_anions": [{"atom": "O", "its_metals_(and_how_many_O_each_has)": "Ga at 1.85 Å (4 O), Zn at 1.90 Å (5 O), Ga at 1.90 Å (5 O)", "Bader_charge_e": -1.33}]}, "end_over_the_start_eV": {"r²SCAN": 0.66, "HSE06": 0.52, "DD-PBE0": 0.45, "HISS": 0.39, "HSE06, relaxed": 0.52}, "barrier_eV": {"r²SCAN": 1.24, "HSE06": 1.18, "DD-PBE0": 1.14, "HISS": 1.13, "HSE06, relaxed": 1.18}, "barrier's_range_across_methods": {"eV": 0.11, "percent_of_their_mean": 9}, "zero-point_change_eV": 0.02, "rates": {"100 °C": {"prefactor_THz": 10.0, "log10_of_the_rate_per_second": {"r²SCAN": -3.8, "HSE06": -2.9, "DD-PBE0": -2.3, "HISS": -2.3, "HSE06, relaxed": -2.9}, "range_in_decades": 1.5}, "250 °C": {"prefactor_THz": 13.0, "log10_of_the_rate_per_second": {"r²SCAN": 1.1, "HSE06": 1.7, "DD-PBE0": 2.2, "HISS": 2.2, "HSE06, relaxed": 1.8}, "range_in_decades": 1.1}, "400 °C": {"prefactor_THz": 14.0, "log10_of_the_rate_per_second": {"r²SCAN": 3.8, "HSE06": 4.3, "DD-PBE0": 4.6, "HISS": 4.6, "HSE06, relaxed": 4.3}, "range_in_decades": 0.8}}}], "barriers_of_the_other_hops_that_were_found,_in_r²SCAN_at_the_lower_cutoff_eV": [1.51, 1.65, 2.34, 2.71], "notes": ["While its hops were searched, it settled 0.81 eV under the first search's lowest form, in r²SCAN, and they start from there."]}, {"charge": "0", "start": {"it_is": "a peroxide ion", "bonds": ["O–O at 1.492 Å"], "its_anions": [{"atom": "O", "its_metals_(and_how_many_O_each_has)": "Zn at 2.00 Å (4 O), Zn at 2.34 Å (5 O)", "Bader_charge_e": -0.72}, {"atom": "O", "its_metals_(and_how_many_O_each_has)": "Zn at 2.05 Å (4 O), In at 2.18 Å (5 O)", "Bader_charge_e": -0.69}]}, "other_charges'_lowest_forms,_with_electrons_at_the_conduction_edge": {"−1": {"away_Å": 3.7, "over_this_start,_with_that_move_but_no_barrier_eV": {"r²SCAN": -0.9, "HSE06": -0.89, "DD-PBE0": -1.44, "HISS": -1.08, "HSE06, relaxed": -0.9}}, "−2": {"away_Å": 6.0, "over_this_start,_with_that_move_but_no_barrier_eV": {"r²SCAN": -2.28, "HSE06": -2.48, "DD-PBE0": -3.61, "HISS": -2.98, "HSE06, relaxed": -2.52}}}, "search": "40 relaxations at neighbouring places, 40 NEBs and 46 saddles, some of which may be the same", "hops": [{"hop": "the O–O bond passes to another pair of O", "saddles_on_the_way": 2, "film's_change": {"furthest_move": "O by 2.00 Å", "move_over_0.5_Å": "8 O, 2 Zn and 1 Ga", "bonds_broken": "3 Ga–O and 3 Zn–O", "bonds_made": "2 In–O, 1 Ga–O and 2 Zn–O"}, "saddle": {"its_unstable_mode_moves_most": "O", "bonds": ["O–O at 2.010 Å", "O–O at 1.863 Å"], "its_anions": [{"atom": "O", "its_metals_(and_how_many_O_each_has)": "Zn at 2.01 Å (4 O), Zn at 2.06 Å (5 O), In at 2.12 Å (5 O)", "Bader_charge_e": -1.04}, {"atom": "O", "its_metals_(and_how_many_O_each_has)": "Ga at 1.88 Å (5 O), Ga at 1.92 Å (5 O), Zn at 2.44 Å (5 O)", "Bader_charge_e": -1.02}, {"atom": "O", "its_metals_(and_how_many_O_each_has)": "Ga at 2.00 Å (5 O), Zn at 2.12 Å (5 O), Ga at 2.32 Å (5 O)", "Bader_charge_e": -0.71}], "moving_O's_metals": "Ga at 2.00 Å (5 O), Zn at 2.12 Å (5 O), Ga at 2.32 Å (5 O)", "atoms_within_3.5_Å_of_the_moving_O_xyz": "O 0.00 0.00 0.00; O 1.31 -0.20 -1.31; Ga -1.36 0.15 -1.46; O -1.21 0.25 1.59; Zn -0.36 1.94 0.77; Ga 0.64 -1.97 -1.04; Zn -0.46 -1.60 1.88; O -1.16 2.03 -1.17; O 0.84 -2.48 0.71; O -1.13 -1.97 -1.52; Ga 2.27 1.36 -0.87; O 1.40 2.62 0.16; O -3.00 -0.35 -0.68; O -0.92 0.15 -3.27; Ga -2.57 -2.19 -0.41", "imaginary_wavenumber_cm⁻¹": 273}, "end": {"it_is": "a peroxide ion", "bonds": ["O–O at 1.472 Å"], "its_anions": [{"atom": "O", "its_metals_(and_how_many_O_each_has)": "Ga at 1.88 Å (5 O), Zn at 2.27 Å (5 O)", "Bader_charge_e": -0.67}, {"atom": "O", "its_metals_(and_how_many_O_each_has)": "Ga at 1.96 Å (4 O), Ga at 1.97 Å (4 O)", "Bader_charge_e": -0.73}]}, "end_over_the_start_eV": {"r²SCAN": 0.66, "HSE06": 0.57, "DD-PBE0": 0.6, "HISS": 0.6, "HSE06, relaxed": 0.58}, "barrier_eV": {"r²SCAN": 1.29, "HSE06": 1.65, "DD-PBE0": 1.86, "HISS": 2.07, "HSE06, relaxed": 1.66}, "barrier's_range_across_methods": {"eV": 0.78, "percent_of_their_mean": 46}, "zero-point_change_eV": -0.06, "rates": {"100 °C": {"prefactor_THz": 38.0, "log10_of_the_rate_per_second": {"r²SCAN": -3.8, "HSE06": -8.8, "DD-PBE0": -11.6, "HISS": -14.4, "HSE06, relaxed": -8.9}, "range_in_decades": 10.6}, "250 °C": {"prefactor_THz": 30.0, "log10_of_the_rate_per_second": {"r²SCAN": 1.1, "HSE06": -2.5, "DD-PBE0": -4.5, "HISS": -6.5, "HSE06, relaxed": -2.5}, "range_in_decades": 7.6}, "400 °C": {"prefactor_THz": 27.0, "log10_of_the_rate_per_second": {"r²SCAN": 3.8, "HSE06": 1.1, "DD-PBE0": -0.5, "HISS": -2.1, "HSE06, relaxed": 1.0}, "range_in_decades": 5.9}}}], "barriers_of_the_other_hops_that_were_found,_in_r²SCAN_at_the_lower_cutoff_eV": [1.51, 1.54, 1.59, 1.7, 1.75, 2.06, 2.22, 2.24], "notes": ["While its hops were searched, it settled 0.22 eV under the first search's lowest form, in r²SCAN, and they start from there.", "In r²SCAN, HSE06, DD-PBE0, HISS and relaxed HSE06, another charge's lowest form lies under the top of every hop that was found, so it may sooner change its charge in a film that has free electrons. Doing so in place may take more."]}], "note_on_the_runs": "A run of rough relaxations has up to four, with the time of all and the steps of the longest.", "run_times": ["rough r²SCAN relaxations of a search, in our DFT code, 31 runs (169 atoms): 341 to 3,825 s each on 4 vCPUs (AMD EPYC, AMD EPYC 9755, Intel Xeon).", "rough r²SCAN bands, with their saddles and descents, in our DFT code, 72 runs (169 atoms): 227 to 13,442 s each on 4 vCPUs (AMD EPYC, AMD EPYC 9755, Intel Xeon).", "r²SCAN saddle search and single point, in our DFT code, 3 runs (169 atoms): 342 to 569 s each on 8 vCPUs (AMD EPYC, Intel Xeon).", "single points in HSE06, DD-PBE0, HISS, with the search for lower states, in our DFT code, 6 runs (169 atoms): 42 to 62 s each on one H100.", "HSE06 saddle search and single point, in our DFT code, 3 runs (169 atoms): 37 to 43 s each on one H100.", "r²SCAN relaxation and single point, in our DFT code, 3 runs (169 atoms): 226 to 278 s each on 8 vCPUs (AMD EPYC, Intel Xeon).", "HSE06 relaxation and single point, in our DFT code, 3 runs (169 atoms): 24 to 30 s each on one H100.", "the whole cell's rough r²SCAN force constants, by finite differences, in our DFT code, 5 runs (169 atoms): 219 to 266 s each on one H100."]}